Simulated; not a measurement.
{"formula": "Nb3Si(PO4)6", "space_group": "R3", "property": "lattice thermal conductivity", "of": {"temperature_K": 300}, "method": {"name": "harmonic phonons by finite displacements in r²SCAN", "program": "Our DFT code for the forces and phonopy 4.13 for the interpolation, with our own scripts for the force constants and sums", "known_error": "In our tests of r²SCAN, 11 of 136 crystals with a measured structure had an imaginary mode, and in 7 crystals whose lowest mode was at 20i to 73i cm⁻¹, VASP's lay within 9 cm⁻¹ of it."}, "notes": ["The remaining notes are on the crystal's structure and ground state.", "r²SCAN can choose the wrong magnetic order, or give one to a crystal that really has none."], "caution": "Some of these results are doubtful; see the notes after them.", "structure": {"cell": {"a": 8.557, "c": 21.69}, "sites": [["Nb", "3a", 0, 0, 0], ["Nb", "3a", 0, 0, 0.2176], ["Nb", "3a", 0, 0, 0.498], ["Si", "3a", 0, 0, 0.7158], ["P", "9b", 0.0527, 0.3614, 0.7754], ["P", "9b", 0.0632, 0.6719, 0.2794], ["O", "9b", 0.0081, 0.1917, 0.0528], ["O", "9b", 0.036, 0.8389, 0.5542], ["O", "9b", 0.0172, 0.1726, 0.7645], ["O", "9b", 0.061, 0.8472, 0.2718], ["O", "9b", 0.153, 0.4629, 0.1175], ["O", "9b", 0.1505, 0.684, 0.6185], ["O", "9b", 0.1692, 0.4439, 0.8325], ["O", "9b", 0.1711, 0.6834, 0.3363]], "relaxed_in": "r²SCAN", "starting_structure": "a guess, made by putting other elements into another crystal's structure, and relaxing or resizing it with learned potentials"}, "values": {"conductivity_W_per_m_K": null}, "ground_state": {"method": "r²SCAN", "program": "our DFT code", "energy_above_hull_meV_per_atom": 3, "magnetic_order": "ferromagnetic", "kind_of_order_is_decided_in_this_method": false}, "notes_on_the_results": {"notes": ["No conductivity was calculated, since the Boltzmann equation needs every phonon to be real.", "With so small a gap the electrons are smeared by 0.15 eV, as a metal's are, which can put some of them across it.", "There are imaginary modes at 4 of the 4 wavevectors that were calculated. The lowest calculated mode is 267i cm⁻¹ at Γ. It has 88% of its kinetic energy on O. O moves furthest. So the crystal, as calculated, would distort at 0 K.", "The remaining notes are on the crystal's structure and ground state.", "The magnetic order is undecided, since the lowest states are too close to rank with confidence. The spins lie 8.6 Å or more apart and hardly couple, so they would be paramagnetic at all but the lowest temperatures.", "Without a U, the gap in r²SCAN of a compound with moments on an open d shell can be several times too narrow."]}, "run_times": {"this_property": ["Our DFT code, r²SCAN single point, 307 runs (spin-polarised): from 76 s (34 atoms, 128 k-points) to 13 min (68 atoms, 64 k-points) on 16 vCPUs, summing to 28 h.", "phonopy, phonon spectrum and thermal properties from given force constants (34 atoms): 4 s on 4 vCPUs (AMD EPYC).", "phonopy, phonon density of states from given force constants (34 atoms): 2 s on 4 vCPUs (AMD EPYC).", "Together these used 446 vCPU-hours."]}}